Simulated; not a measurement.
{"series": "Selective deposition: MoCl₅ [molybdenum pentachloride] on a layer of EtSH [ethanethiol] on each surface", "what_changes": "the surface", "about": "These values are gathered from the members' own records, and the series may have further members that aren't given here. A pair of members is compared in the methods that have both. The methods disagree on it if two put it in opposite orders, each by more than any stated margin, and it's otherwise too close to tell if one is within that margin. Signs are counted likewise. A percentage is null where the mean size is within the margin. Agreement between methods doesn't show that they're right.", "quantities": [{"quantity": "the whole precursor's adsorption energy on the full layer, in eV", "methods_and_checks": ["Plane-wave PAW DFT on slabs in the DFT code. Learned potentials proposed the structures, r²SCAN+rVV10 converged them, and any other method is a single point on those. Energies have no zero-point terms. Each member has the fastest of its searched reactions, by transition-state theory at 250 °C and 10 Pa, so the sort can change along the series. A product can fall back until its by-product leaves, or until a further step uses it up, which is assumed to take a second. An H atom that splits off an arriving molecule on a metal is assumed not to return. The layer is one packing in a small periodic cell, on an ideal slab, and a missing molecule repeats in every cell. A real layer has a range of gaps, and boundaries and dirt, and can spread aside to make room. A co-reactant can also change it, as by hydrolysing a silane's remaining ligands. So these numbers don't say whether a real film grows. No barrier in a layer has been checked against a measurement. Forty cases on layers were searched again, from another seed and with twice the effort. In r²SCAN+rVV10, 76 bound states moved by 0.06 eV on average (5% of the binding), and three were lower by 0.2 to 0.9 eV. 126 reactions' tops moved by 0.15 eV (13% of their mean distance from the gas's level): 12 were lower by 0.2 to 1.3 eV, and 14 higher by 0.2 to 1.0. So the fastest rate at 250 °C moved over a hundredfold on 17 of 75 faces. Both searches share their potentials and their rules for sites, and can miss the same path. These are calculated steps on ideal slabs, and no forecast of whether or where a film grows, even where the methods agree. A rule that we built on such steps called 22 of 50 published cases of selective deposition rightly (44%), where always saying “no selectivity” gets 25."], "members": [{"member": "amorphous Al₂O₃ with 7.2 OH per nm²", "r²SCAN+rVV10": -1.19, "rev-vdW-DF2": -1.04, "optB88-vdW": -1.27, "HSE06-D3(BJ)": -1.31}, {"member": "bare Mo(110)", "note": "It's held by a transfer of charge, with no bond, and so this depends on its coverage.", "r²SCAN+rVV10": -2.6, "rev-vdW-DF2": -2.09, "optB88-vdW": -2.36}, {"member": "bare W(110)", "note": "It's held by a transfer of charge, with no bond, and so this depends on its coverage.", "r²SCAN+rVV10": -2.01, "rev-vdW-DF2": -1.39, "optB88-vdW": -1.57}]}, {"quantity": "the energy of the fastest reaction's top on the full layer, from the reactants, in eV"}, {"quantity": "the whole precursor's adsorption energy on the layer with one molecule missing, in eV", "methods_and_checks": ["Plane-wave PAW DFT on slabs in the DFT code. Learned potentials proposed the structures, r²SCAN+rVV10 converged them, and any other method is a single point on those. Energies have no zero-point terms. Each member has the fastest of its searched reactions, by transition-state theory at 250 °C and 10 Pa, so the sort can change along the series. A product can fall back until its by-product leaves, or until a further step uses it up, which is assumed to take a second. An H atom that splits off an arriving molecule on a metal is assumed not to return. The layer is one packing in a small periodic cell, on an ideal slab, and a missing molecule repeats in every cell. A real layer has a range of gaps, and boundaries and dirt, and can spread aside to make room. A co-reactant can also change it, as by hydrolysing a silane's remaining ligands. So these numbers don't say whether a real film grows. No barrier in a layer has been checked against a measurement. Forty cases on layers were searched again, from another seed and with twice the effort. In r²SCAN+rVV10, 76 bound states moved by 0.06 eV on average (5% of the binding), and three were lower by 0.2 to 0.9 eV. 126 reactions' tops moved by 0.15 eV (13% of their mean distance from the gas's level): 12 were lower by 0.2 to 1.3 eV, and 14 higher by 0.2 to 1.0. So the fastest rate at 250 °C moved over a hundredfold on 17 of 75 faces. Both searches share their potentials and their rules for sites, and can miss the same path. These are calculated steps on ideal slabs, and no forecast of whether or where a film grows, even where the methods agree. A rule that we built on such steps called 22 of 50 published cases of selective deposition rightly (44%), where always saying “no selectivity” gets 25."], "members": [{"member": "amorphous Al₂O₃ with 7.2 OH per nm²", "r²SCAN+rVV10": -1.49, "rev-vdW-DF2": -1.29, "optB88-vdW": -1.55, "HSE06-D3(BJ)": -1.57}, {"member": "bare Mo(110)", "r²SCAN+rVV10": -3.95, "rev-vdW-DF2": -3.38, "optB88-vdW": -3.45}, {"member": "bare W(110)", "r²SCAN+rVV10": -4.37, "rev-vdW-DF2": -3.82, "optB88-vdW": -3.69}]}, {"quantity": "the energy of the fastest reaction's top on the layer with one molecule missing, from the reactants, in eV"}]}